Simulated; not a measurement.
{"material": "Pm-3m SrTiO₃(100) on Fm-3m SrTe(100)", "family": "junctions of semiconductors and insulators", "design": {"substrate": "SrTe", "film": "SrTiO3", "fit": 1}, "method": "One abrupt interface between two stoichiometric slabs in vacuum, at 0 K, with the film strained to the substrate. Indices are on the axes of each space group's standard setting. Each crystal was relaxed beforehand in r²SCAN+rVV10 in VASP. The learned potential PET-MAD ranked its faces and endings, and with D3 chose the arrangement, and but for magnetic metals and some other magnets set the film's thinning and inner displacements and each slab's far face, which DFT holds as they are. r²SCAN+rVV10 in our DFT code (PAW, 480 eV, dipole correction) relaxed up to 6 Å on each side of the interface, and the same atoms of each slab alone, for up to three pairs of endings. The values are those of the pair with the highest work of separation less the cost of its two cuts, which is the potential's less what the bare slabs gain in DFT. Band edges are those of the unstrained bulk crystals in HSE06, plus any spin–orbit shift from r²SCAN in VASP, lined up by the atoms' potentials in each slab's middle, and followed to the interface along any field there.", "check_against_measurements": {"summary": "The valence offsets were compared with published measurements on 103 pairs, whatever face was measured, and the conduction offsets on 40, many of them derived from measured gaps. They were 0.91 and 0.93 eV off (root mean square). Half of the valence offsets were within 0.38 eV, but 19 missed by over 1 eV, and the worst by 3.9 eV. Sorted afterwards, those with a face that is said to be made neutral by a partly filled plane, or with a warning of a field, did no better than predicting no change, and those with a gap of over 6 eV were about 1.2 eV off. The work and the dipole are unchecked. About a fifth of the library was added after this comparison: most of its magnets, ordered alloys and semimetals, every crystal of over 24 atoms, and those with Pr, Nd or a noble gas.", "properties": {"valence offset": {"bar": "missed, with a mean error in a change of 0.92 eV, against a bar of 0.35 and 1.76 for predicting no change", "least_change_taken_as_resolved": "0.95 eV"}, "conduction offset": {"bar": "missed, with a mean error in a change of 0.70 eV, against a bar of 0.35 and 1.42 for predicting no change", "least_change_taken_as_resolved": "0.95 eV"}}}, "known_limit": "Our DFT code often warns that a k-mesh, which is shifted off Γ, lacks the crystal's symmetry. For 107 bulk crystals with that warning, the HSE06 gaps were within 0.1 eV of VASP's. Its effect on the slabs is untested.", "warnings": ["Nothing tests how far the two crystals would react in time, or whether this interface could be grown. Other faces, endings or oxygen contents can give very different values."], "caution": "Some of these results are doubtful; see the notes after them.", "substrate": {"formula": "SrTe", "space_group": "Fm-3m", "lattice_lengths_A": [6.679, 6.679, 6.679], "face": "(100)", "cells_in_the_ending": 1, "outer_planes_before_relaxing": "SrTe, SrTe at 3.3 Å", "on_the_relaxed_bare_face": "each element's outermost atom lies at a depth of 0.0 Å for Te and 0.1 Å for Sr", "hse06_gap_eV": 2.2, "r2scan_rvv10_gap_without_spin_orbit_coupling_eV": 2.1, "spin_orbit_coupling_included": true, "bare_ionisation_energy_eV": 4.62, "bare_electron_affinity_eV": 2.42}, "film": {"formula": "SrTiO3", "space_group": "Pm-3m", "lattice_lengths_A": [3.902, 3.902, 3.902], "face": "(100)", "cells_in_the_ending": 1, "outer_planes_before_relaxing": "TiO₂, SrO at 2.0 Å", "on_the_relaxed_bare_face": "each element's outermost atom lies at a depth of 0.0 Å for O, 0.1 Å for Ti and 1.9 Å for Sr", "note": "The lattice lengths are the unstrained crystal's, and the bare levels the strained film's.", "hse06_gap_eV": 3.34, "r2scan_rvv10_gap_without_spin_orbit_coupling_eV": 2.27, "spin_orbit_coupling_included": true, "bare_ionisation_energy_eV": 7.11, "bare_electron_affinity_eV": 3.78}, "fit": "8 cells of SrTiO₃(100) on 5 of SrTe(100), with [01-1] along [01-3], in 111.5 Å² and 260 atoms; the film is strained by −4.3% and −4.3% in the plane and +3.1% along its normal", "values": {"valence_offset_eV": -2.36, "conduction_offset_eV": -1.22, "work_of_separation_J_per_m2": 0.69, "shortest_distance_across_A": 2.55, "interface_dipole_eV": 0.14, "alignment": "staggered (type II), with the lower conduction edge in SrTiO₃ and the higher valence edge in SrTe"}, "standard_errors": {}, "definitions": {"valence_offset_eV": "The film's valence edge less the substrate's.", "conduction_offset_eV": "The film's conduction edge less the substrate's.", "work_of_separation_J_per_m2": "The energy to part the interface into two relaxed slabs, with the film still strained.", "shortest_distance_across_A": "The shortest distance between an atom of the substrate and one of the film.", "interface_dipole_eV": "How far joining raises the film's levels against the substrate's, from where a common vacuum level puts them."}, "search": ["the learned potential PET-MAD, with D3's dispersion, relaxed 32 placings of 2 pairs of endings, and has a work of separation of 0.77 J/m² for this one", "SrTe ends, before relaxing and in one cell of its face, in SrTe, SrTe at 3.3 Å", "SrTiO₃ ends, before relaxing and in one cell of its face, in TiO₂, SrO at 2.0 Å"], "other_endings": ["in the same DFT with SrTiO₃ ending in SrO, TiO₂ at 2.0 Å, which ranks 0.22 J/m² behind: valence offset −1.26 eV, conduction offset −0.12 eV, dipole −1.65 eV and work of separation 0.47 J/m², with a bare ionisation energy of 4.23 eV for SrTiO₃ and O–Sr nearest across (its joined cell's furthest atom, of O, moved 0.77 Å; less sure, for a field in a slab, states deep in a bare slab's gap and the start of a reaction or of mixing)"], "bonding": "shortest distance across 2.55 Å (O–Sr, the film's atom first); contacts within 1.17 times their covalent radii and 0.7 Å of both atoms' shortest: O–Sr 7.2 per nm² at 2.55–2.91 Å, Ti–Te 3.6 per nm² at 2.96–2.99 Å", "structure": {"cell_A": [[4.723, 9.446, 0.0], [-9.446, 4.723, 0.0], [0.0, 0.0, 51.2]], "symbols": "Sr Te Sr Te Sr Te Sr Te Sr Te Sr Te Sr Te Sr Te Sr Te Sr Te Sr Te Sr Te Sr Te Sr Te Sr Te Sr Te Sr Te Sr Te Sr Te Sr Te Sr Te Sr Te Sr Te Sr Te Sr Te Sr Te Sr Te Sr Te Sr Te Sr Te Sr O Ti O O Sr O Ti O O Sr O Ti O O Sr O Ti O O Sr O Ti O O Sr O Ti O O Sr O Ti O O Sr O Ti O O Sr O Ti O O Sr O Ti O O Sr O Ti O O Sr O Ti O O Sr O Ti O O Sr O Ti O O Sr O Ti O O Sr O Ti O O Sr O Ti O O Sr O Ti O O Sr O Ti O O Sr O Ti O O Sr O Ti O O Sr O Ti O O Sr O Ti O O Sr O Ti O O Sr O Ti O O Sr O Ti O O Sr O Ti O O Sr O Ti O O Sr O Ti O O Sr O Ti O O Sr O Ti O O Sr O Ti O O Sr O Ti O O Sr O Ti O O Sr O Ti O O Sr O Ti O O Sr O Ti O O Sr O Ti O O Sr O Ti O O Sr O Ti O O", "substrate_atoms": 60, "positions_from_the_learned_potential_A": [[-2.36, 7.09, 6.86], [-4.72, 4.73, 6.74], [-4.72, 4.73, 10.08], [-2.36, 7.09, 10.12], [-2.36, 7.08, 13.43], [-4.72, 4.72, 13.43], [-4.72, 4.72, 16.77], [-2.36, 7.08, 16.77], [-2.33, 7.11, 20.13], [-4.72, 4.73, 20.05], [-4.78, 4.63, 23.38], [-2.3, 7.07, 23.41], [-2.36, 11.81, 6.86], [-4.72, 9.45, 6.74], [-4.72, 9.45, 10.08], [-2.36, 11.81, 10.12], [-2.36, 11.81, 13.43], [-4.72, 9.45, 13.43], [-4.72, 9.45, 16.77], [-2.36, 11.81, 16.77], [-2.34, 11.77, 20.12], [-4.73, 9.45, 20.07], [-4.62, 9.39, 23.42], [-2.39, 11.75, 23.39], [-7.08, 7.09, 6.86], [-9.44, 4.73, 6.74], [-9.44, 4.73, 10.08], [-7.08, 7.09, 10.12], [-7.08, 7.08, 13.43], [-9.45, 4.72, 13.43], [0.0, 0.0, 16.77], [-7.08, 7.08, 16.77], [-7.09, 7.09, 20.11], [4.72, 9.44, 20.05], [4.62, 9.49, 23.39], [-7.1, 7.08, 23.33], [2.37, 7.09, 6.86], [0.0, 4.73, 6.74], [0.01, 4.73, 10.08], [2.36, 7.09, 10.12], [2.36, 7.08, 13.43], [0.0, 4.72, 13.43], [0.0, 4.72, 16.77], [2.36, 7.08, 16.77], [2.34, 7.12, 20.13], [-0.01, 4.73, 20.05], [0.04, 4.83, 23.39], [2.38, 7.15, 23.41], [-2.36, 2.36, 6.86], [0.0, 9.45, 6.74], [0.01, 9.45, 10.08], [-2.36, 2.37, 10.12], [-2.36, 2.36, 13.43], [0.0, 9.45, 13.43], [0.0, 9.45, 16.77], [-2.36, 2.36, 16.77], [-2.4, 2.34, 20.13], [-0.0, 9.45, 20.08], [-0.01, 9.47, 24.21], [-2.43, 2.41, 23.41], [-1.18, 1.24, 44.31], [-8.27, 4.78, 44.46], [-8.27, 4.78, 42.49], [0.58, 1.82, 42.46], [4.13, 8.91, 42.46], [-1.18, 1.24, 40.42], [-8.27, 4.78, 40.44], [-8.27, 4.78, 38.45], [0.58, 1.83, 38.45], [4.13, 8.91, 38.45], [-1.19, 1.24, 36.44], [-8.27, 4.78, 36.44], [-8.27, 4.78, 34.42], [0.58, 1.83, 34.42], [4.13, 8.91, 34.42], [-1.19, 1.24, 32.41], [-8.27, 4.78, 32.41], [-8.29, 4.78, 30.47], [0.89, 1.94, 30.41], [4.01, 9.23, 30.44], [-1.31, 1.28, 28.31], [-8.46, 4.82, 28.42], [-8.3, 4.81, 26.58], [0.44, 1.86, 26.42], [4.19, 8.93, 25.85], [1.18, 5.96, 44.31], [-5.91, 9.5, 44.46], [-5.91, 9.5, 42.49], [2.94, 6.55, 42.46], [1.77, 4.19, 42.46], [1.18, 5.96, 40.42], [-5.91, 9.5, 40.44], [-5.91, 9.5, 38.45], [2.95, 6.55, 38.45], [1.77, 4.19, 38.45], [1.18, 5.96, 36.44], [-5.91, 9.5, 36.44], [-5.91, 9.5, 34.42], [2.95, 6.55, 34.42], [1.77, 4.19, 34.42], [1.18, 5.96, 32.41], [-5.91, 9.5, 32.41], [-5.89, 9.5, 30.47], [3.25, 6.64, 30.35], [1.69, 4.49, 30.37], [1.25, 6.04, 28.34], [-5.73, 9.42, 28.42], [-5.88, 9.47, 26.58], [3.03, 6.55, 26.66], [1.84, 4.16, 26.49], [-4.73, 11.87, 44.31], [-2.37, 10.68, 44.46], [-2.36, 10.68, 42.49], [-2.96, 12.45, 42.46], [-4.14, 10.09, 42.46], [-4.73, 11.86, 40.42], [-2.37, 10.68, 40.44], [-2.37, 10.68, 38.45], [-2.96, 12.45, 38.45], [-4.14, 10.09, 38.45], [-4.73, 11.86, 36.44], [-2.37, 10.68, 36.44], [-2.37, 10.68, 34.42], [-2.96, 12.45, 34.42], [-4.14, 10.09, 34.42], [-4.73, 11.86, 32.41], [-2.37, 10.68, 32.41], [-2.36, 10.66, 30.39], [-3.26, 12.35, 30.36], [-4.02, 9.76, 30.43], [-4.72, 11.85, 28.4], [-2.41, 10.58, 28.32], [-2.45, 10.72, 26.28], [-3.03, 12.45, 26.63], [-4.19, 10.06, 25.88], [-5.91, 3.6, 44.31], [-3.55, 2.42, 44.46], [-3.55, 2.42, 42.49], [-4.14, 4.19, 42.46], [-0.6, 11.27, 42.46], [-5.91, 3.6, 40.42], [-3.55, 2.42, 40.44], [-3.55, 2.42, 38.45], [-4.14, 4.19, 38.45], [-0.6, 11.27, 38.45], [-5.91, 3.6, 36.44], [-3.55, 2.42, 36.44], [-3.55, 2.42, 34.42], [-4.14, 4.19, 34.42], [-0.6, 11.27, 34.42], [-5.91, 3.6, 32.41], [-3.55, 2.42, 32.41], [-3.59, 2.41, 30.4], [-3.85, 4.28, 30.47], [-0.73, 11.59, 30.4], [-5.98, 3.52, 28.32], [-3.7, 2.48, 28.33], [-3.53, 2.51, 26.3], [-4.3, 4.23, 25.84], [-0.61, 11.19, 26.19], [-7.09, 7.14, 44.31], [-4.73, 5.96, 44.46], [-4.73, 5.96, 42.49], [-5.32, 7.73, 42.46], [-6.5, 5.37, 42.46], [-7.09, 7.14, 40.42], [-4.73, 5.96, 40.44], [-4.73, 5.96, 38.45], [-5.32, 7.73, 38.45], [-6.5, 5.37, 38.45], [-7.09, 7.14, 36.44], [-4.73, 5.96, 36.44], [-4.73, 5.96, 34.42], [-5.32, 7.73, 34.42], [-6.5, 5.37, 34.42], [-7.09, 7.14, 32.41], [-4.73, 5.96, 32.41], [-4.74, 5.95, 30.47], [-5.62, 7.61, 30.42], [-6.42, 5.06, 30.37], [-7.09, 7.13, 28.38], [-4.77, 5.83, 28.42], [-4.72, 5.93, 26.58], [-5.18, 7.69, 26.37], [-6.58, 5.4, 26.5], [-3.55, 8.32, 44.31], [-1.19, 7.14, 44.46], [-1.18, 7.14, 42.49], [-1.78, 8.91, 42.46], [-2.96, 6.55, 42.46], [-3.55, 8.32, 40.42], [-1.19, 7.14, 40.44], [-1.19, 7.14, 38.45], [-1.78, 8.91, 38.45], [-2.96, 6.55, 38.45], [-3.55, 8.32, 36.44], [-1.19, 7.14, 36.44], [-1.19, 7.14, 34.42], [-1.78, 8.91, 34.42], [-2.96, 6.55, 34.42], [-3.55, 8.32, 32.41], [-1.19, 7.14, 32.41], [-1.15, 7.15, 30.4], [-1.44, 9.01, 30.34], [-3.04, 6.83, 30.33], [-3.42, 8.28, 28.3], [-1.03, 7.07, 28.33], [-1.2, 7.04, 26.31], [-1.8, 8.84, 26.24], [-2.88, 6.34, 26.68], [-0.0, 9.5, 44.31], [2.36, 8.32, 44.46], [2.36, 8.32, 42.49], [1.76, 10.09, 42.46], [0.58, 7.73, 42.46], [-0.0, 9.5, 40.42], [2.36, 8.32, 40.44], [2.36, 8.32, 38.45], [1.77, 10.09, 38.45], [0.58, 7.73, 38.45], [-0.01, 9.5, 36.44], [2.36, 8.32, 36.44], [2.36, 8.32, 34.42], [1.77, 10.09, 34.42], [0.58, 7.73, 34.42], [-0.01, 9.5, 32.41], [2.36, 8.32, 32.41], [2.36, 8.35, 30.38], [1.43, 10.0, 30.34], [0.72, 7.41, 30.4], [-0.0, 9.5, 28.13], [2.41, 8.42, 28.33], [2.45, 8.28, 26.29], [1.8, 10.15, 26.27], [0.61, 7.8, 26.2], [-2.36, 4.78, 44.31], [-0.01, 3.6, 44.46], [-0.0, 3.6, 42.49], [-0.6, 5.37, 42.46], [-1.78, 3.0, 42.46], [-2.36, 4.78, 40.42], [-0.01, 3.6, 40.44], [-0.01, 3.6, 38.45], [-0.6, 5.37, 38.45], [-1.78, 3.01, 38.45], [-2.37, 4.78, 36.44], [-0.01, 3.6, 36.44], [-0.01, 3.6, 34.42], [-0.6, 5.37, 34.42], [-1.78, 3.01, 34.42], [-2.37, 4.78, 32.41], [-0.01, 3.6, 32.41], [0.0, 3.61, 30.47], [-0.88, 5.27, 30.47], [-1.69, 2.73, 30.33], [-2.37, 4.78, 28.52], [0.04, 3.75, 28.43], [-0.02, 3.63, 26.59], [-0.44, 5.33, 25.84], [-1.85, 3.21, 26.67]], "relaxed_positions_A": [[-2.36, 7.09, 6.86], [-4.72, 4.73, 6.74], [-4.72, 4.73, 10.08], [-2.36, 7.09, 10.12], [-2.36, 7.08, 13.43], [-4.72, 4.72, 13.43], [-4.72, 4.72, 16.77], [-2.36, 7.08, 16.77], [-2.33, 7.11, 20.09], [-4.72, 4.73, 20.08], [-4.79, 4.65, 23.37], [-2.3, 7.07, 23.45], [-2.36, 11.81, 6.86], [-4.72, 9.45, 6.74], [-4.72, 9.45, 10.08], [-2.36, 11.81, 10.12], [-2.36, 11.81, 13.43], [-4.72, 9.45, 13.43], [-4.72, 9.45, 16.77], [-2.36, 11.81, 16.77], [-2.34, 11.78, 20.08], [-4.73, 9.46, 20.09], [-4.64, 9.39, 23.4], [-2.4, 11.75, 23.43], [-7.08, 7.09, 6.86], [-9.44, 4.73, 6.74], [-9.44, 4.73, 10.08], [-7.08, 7.09, 10.12], [-7.08, 7.08, 13.43], [-9.45, 4.72, 13.43], [0.0, 0.0, 16.77], [-7.08, 7.08, 16.77], [-7.09, 7.09, 20.08], [4.72, 9.44, 20.08], [4.63, 9.52, 23.38], [-7.1, 7.09, 23.34], [2.37, 7.09, 6.86], [0.0, 4.73, 6.74], [0.01, 4.73, 10.08], [2.36, 7.09, 10.12], [2.36, 7.08, 13.43], [0.0, 4.72, 13.43], [0.0, 4.72, 16.77], [2.36, 7.08, 16.77], [2.34, 7.13, 20.09], [-0.01, 4.73, 20.08], [0.06, 4.84, 23.38], [2.39, 7.17, 23.44], [-2.36, 2.36, 6.86], [0.0, 9.45, 6.74], [0.01, 9.45, 10.08], [-2.36, 2.37, 10.12], [-2.36, 2.36, 13.43], [0.0, 9.45, 13.43], [0.0, 9.45, 16.77], [-2.36, 2.36, 16.77], [-2.4, 2.35, 20.09], [-0.0, 9.45, 20.17], [-0.0, 9.47, 24.11], [-2.43, 2.42, 23.46], [-1.18, 1.23, 44.33], [-8.27, 4.77, 44.48], [-8.27, 4.77, 42.51], [0.58, 1.82, 42.48], [4.13, 8.9, 42.48], [-1.18, 1.23, 40.44], [-8.27, 4.77, 40.46], [-8.27, 4.77, 38.47], [0.59, 1.82, 38.47], [4.13, 8.91, 38.47], [-1.19, 1.23, 36.46], [-8.27, 4.77, 36.46], [-8.27, 4.77, 34.44], [0.59, 1.82, 34.44], [4.13, 8.91, 34.44], [-1.19, 1.23, 32.43], [-8.27, 4.77, 32.43], [-8.29, 4.77, 30.48], [0.89, 1.94, 30.42], [4.01, 9.24, 30.46], [-1.3, 1.26, 28.32], [-8.45, 4.81, 28.42], [-8.28, 4.79, 26.58], [0.45, 1.85, 26.45], [4.2, 8.91, 25.85], [1.18, 5.96, 44.33], [-5.91, 9.49, 44.48], [-5.91, 9.5, 42.51], [2.94, 6.54, 42.48], [1.77, 4.18, 42.48], [1.18, 5.95, 40.44], [-5.91, 9.5, 40.46], [-5.91, 9.5, 38.47], [2.95, 6.54, 38.47], [1.77, 4.18, 38.47], [1.18, 5.95, 36.46], [-5.91, 9.5, 36.46], [-5.91, 9.5, 34.44], [2.95, 6.54, 34.44], [1.77, 4.18, 34.44], [1.18, 5.95, 32.43], [-5.91, 9.5, 32.43], [-5.89, 9.5, 30.48], [3.26, 6.64, 30.38], [1.69, 4.49, 30.39], [1.23, 6.03, 28.34], [-5.73, 9.44, 28.41], [-5.9, 9.48, 26.58], [3.02, 6.57, 26.69], [1.83, 4.17, 26.5], [-4.72, 11.86, 44.33], [-2.37, 10.68, 44.48], [-2.36, 10.68, 42.51], [-2.96, 12.44, 42.48], [-4.14, 10.08, 42.48], [-4.72, 11.86, 40.44], [-2.37, 10.68, 40.46], [-2.37, 10.68, 38.47], [-2.96, 12.45, 38.47], [-4.14, 10.09, 38.47], [-4.73, 11.86, 36.46], [-2.37, 10.68, 36.46], [-2.37, 10.68, 34.44], [-2.96, 12.45, 34.44], [-4.14, 10.09, 34.44], [-4.73, 11.86, 32.43], [-2.37, 10.68, 32.43], [-2.36, 10.65, 30.36], [-3.27, 12.35, 30.38], [-4.02, 9.75, 30.45], [-4.72, 11.85, 28.41], [-2.4, 10.59, 28.38], [-2.45, 10.72, 26.21], [-3.02, 12.42, 26.68], [-4.2, 10.07, 25.86], [-5.91, 3.59, 44.33], [-3.55, 2.41, 44.48], [-3.54, 2.41, 42.51], [-4.14, 4.18, 42.48], [-0.6, 11.26, 42.48], [-5.91, 3.59, 40.44], [-3.55, 2.41, 40.46], [-3.55, 2.41, 38.47], [-4.14, 4.18, 38.47], [-0.59, 11.27, 38.47], [-5.91, 3.59, 36.46], [-3.55, 2.41, 36.46], [-3.55, 2.41, 34.44], [-4.14, 4.18, 34.44], [-0.59, 11.27, 34.44], [-5.91, 3.59, 32.43], [-3.55, 2.41, 32.43], [-3.59, 2.4, 30.36], [-3.85, 4.28, 30.49], [-0.73, 11.6, 30.43], [-5.96, 3.51, 28.33], [-3.69, 2.47, 28.37], [-3.51, 2.5, 26.24], [-4.27, 4.23, 25.84], [-0.58, 11.2, 26.21], [-7.09, 7.14, 44.33], [-4.73, 5.95, 44.48], [-4.72, 5.95, 42.51], [-5.32, 7.72, 42.48], [-6.5, 5.36, 42.48], [-7.09, 7.13, 40.44], [-4.73, 5.95, 40.46], [-4.73, 5.95, 38.47], [-5.32, 7.72, 38.47], [-6.5, 5.36, 38.47], [-7.09, 7.13, 36.46], [-4.73, 5.95, 36.46], [-4.73, 5.95, 34.44], [-5.32, 7.72, 34.44], [-6.5, 5.36, 34.44], [-7.09, 7.13, 32.43], [-4.73, 5.95, 32.43], [-4.73, 5.94, 30.47], [-5.63, 7.6, 30.43], [-6.42, 5.05, 30.38], [-7.09, 7.13, 28.38], [-4.77, 5.81, 28.42], [-4.71, 5.94, 26.57], [-5.18, 7.7, 26.42], [-6.56, 5.37, 26.51], [-3.54, 8.32, 44.33], [-1.19, 7.13, 44.48], [-1.18, 7.13, 42.51], [-1.78, 8.9, 42.48], [-2.96, 6.54, 42.48], [-3.54, 8.32, 40.44], [-1.19, 7.13, 40.46], [-1.19, 7.13, 38.47], [-1.78, 8.91, 38.47], [-2.96, 6.54, 38.47], [-3.55, 8.32, 36.46], [-1.19, 7.13, 36.46], [-1.19, 7.13, 34.44], [-1.78, 8.91, 34.44], [-2.96, 6.54, 34.44], [-3.55, 8.32, 32.43], [-1.19, 7.13, 32.43], [-1.14, 7.15, 30.37], [-1.43, 9.0, 30.38], [-3.05, 6.83, 30.34], [-3.43, 8.29, 28.31], [-1.03, 7.08, 28.37], [-1.22, 7.04, 26.24], [-1.81, 8.88, 26.27], [-2.87, 6.36, 26.72], [-0.0, 9.5, 44.33], [2.36, 8.31, 44.48], [2.36, 8.32, 42.51], [1.76, 10.08, 42.48], [0.59, 7.72, 42.48], [-0.0, 9.5, 40.44], [2.36, 8.31, 40.46], [2.36, 8.32, 38.47], [1.77, 10.09, 38.47], [0.59, 7.72, 38.47], [-0.0, 9.5, 36.46], [2.36, 8.32, 36.46], [2.36, 8.32, 34.44], [1.77, 10.09, 34.44], [0.59, 7.72, 34.44], [-0.0, 9.5, 32.43], [2.36, 8.32, 32.43], [2.35, 8.34, 30.36], [1.42, 9.99, 30.37], [0.72, 7.39, 30.43], [-0.0, 9.5, 28.12], [2.4, 8.41, 28.37], [2.45, 8.27, 26.23], [1.81, 10.11, 26.29], [0.58, 7.79, 26.2], [-2.36, 4.77, 44.33], [-0.0, 3.59, 44.48], [-0.0, 3.59, 42.51], [-0.6, 5.36, 42.48], [-1.78, 3.0, 42.48], [-2.36, 4.77, 40.44], [-0.0, 3.59, 40.46], [-0.0, 3.59, 38.47], [-0.59, 5.36, 38.47], [-1.78, 3.0, 38.47], [-2.37, 4.77, 36.46], [-0.0, 3.59, 36.46], [-0.0, 3.59, 34.44], [-0.59, 5.36, 34.44], [-1.78, 3.0, 34.44], [-2.37, 4.77, 32.43], [-0.0, 3.59, 32.43], [-0.0, 3.6, 30.48], [-0.89, 5.27, 30.49], [-1.68, 2.72, 30.34], [-2.37, 4.77, 28.53], [0.03, 3.75, 28.43], [-0.03, 3.61, 26.59], [-0.46, 5.32, 25.84], [-1.86, 3.19, 26.72]], "largest_force_eV_per_A": 0.022}, "notes_on_the_results": {"warnings": ["The slab of SrTiO₃ carries a field, by which its levels are put 0.21 eV higher at the interface than in its middle. The values are less sure for that.", "In the slab of SrTiO₃, the elements' potentials have shifted from the bulk's by amounts that differ by 0.53 eV, and their mean places its edges."]}, "run_times": ["structure search with the learned potential PET-MAD and D3 (260 atoms): 922 s on 16 vCPUs (AMD EPYC).", "r²SCAN+rVV10 potentials and edges of a bulk crystal in our DFT code, 2 runs (2 to 5 atoms): 4 to 7 s each on 16 vCPUs (AMD EPYC).", "HSE06 band edges of a bulk crystal in our DFT code, 2 runs (2 to 5 atoms): 5 to 7 s each on 16 vCPUs (AMD EPYC, Intel Xeon).", "r²SCAN+rVV10 relaxation of a slab in our DFT code, 5 runs (60 to 260 atoms): 61 to 1,133 s each on 16 vCPUs (AMD EPYC, Intel Xeon).", "r²SCAN+rVV10 single point of a slab in our DFT code, 5 runs (60 to 260 atoms): 18 to 539 s each on 16 vCPUs (AMD EPYC, Intel Xeon)."]}